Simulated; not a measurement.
{"reaction": "Ir(Me-amd)(CO)2 + Si2H6 → Ir(SiH3)(CO)2 + SiH3N(C(CH3)(NCH3))(CH3)", "what": "Silylation in the gas: Me-amd on Ir changes places with SiH3 on the Si of Si2H6.", "abbreviations": {"Me-amd": "N,N'-dimethylacetamidinate, C4H9N2"}, "about": "One reaction of two uncharged molecules in the gas. The first is a precursor for atomic layer or chemical vapour deposition, a fragment of one or the product of its earlier exchanges, and the other a co-reactant, etchant, by-product or radical that it may meet. Such reactions run where doses overlap, and are only analogues of those on a surface. The reaction was listed by rule, so the same pair may react faster in another way, and its molecules may never have been made. Each is taken as a monomer, though some, such as BH3 and many of Al's, dimerise. Formulas show which atoms are joined, and no multiple bonds.", "method": {"program": "PySCF 2.15.1, in Gaussian basis sets with density fitting. Elements beyond Kr have scalar-relativistic core potentials, and lighter ones no relativity.", "search": "The learned potential OrbMol-v2 searched each molecule's shapes, conformers and spins. It sought the path from random guesses with the bonds half made, and by drawing the free molecules together, and followed each saddle down on both sides. Isomers of one complex are taken to interconvert freely.", "structures": "The lowest few forms of each molecule and the lowest path's saddles were relaxed in ωB97X-D3(BJ), in def2-TZVP with def2-SVP on C and H. So were that path's intermediates, and the reactants' complex and the deepest one where the potential binds them by over 34 kJ/mol, in one whole spin. That functional also gave the harmonic vibrations (by finite differences), the dipoles, the Mayer bond orders and the Hirshfeld charges, whose free atoms are spherical, spin-restricted Hartree–Fock ones.", "energies": "Single points on those structures in def2-TZVPD, with no counterpoise correction. ωB97M-V is the main method, and each molecule has the spin that is lowest in it. Open shells are unrestricted, and so is a singlet saddle, pair's complex or molecule with a partly filled d shell, where ωB97X-D3(BJ) finds that lower. Those states were tested for stability only in that functional, from which the others start. The d⁰ molecules of Cr, Ru and Os were tested too, unless a doubt says otherwise, but are taken as open shells only where all four functionals prefer that by 8 kJ/mol or more, since exact exchange favours it. Other singlet molecules are restricted and untested. r²SCAN has no exact exchange, and usually puts barriers too low. Spin–orbit coupling is left out, but for the levels of free O, OH and halogen atoms, which are from separate first-order PBE0 runs in our DFT code.", "thermal_terms": "Ideal gases at 1 bar, of rigid rotors with unscaled harmonic vibrations, each in one conformer. The entropy of modes under about 100 cm⁻¹ is damped by Grimme's formula. All the methods share these terms.", "rates": "Transition-state theory from the free reactants over each saddle, with Eckart's tunnelling. That is in series with their meeting, as hard spheres 5 Å across, and with the products' parting, by detailed balance with such a meeting (or for a single product, with its falling apart at kT/h). They're forward rates, in the limit of high pressure, with any complex in a steady state. An error of 10 kJ/mol changes one eightfold at 300 °C. The shared entropies' error can be tenfold too, and isn't in the spread."}, "known_errors": ["Against measurements on small molecules, ωB97M-V missed three of our five marks. Its reaction enthalpies are off by 7 kJ/mol on average (8%) in 27 cases with no transition metal, which passed, and by 20 (24%) in 14 with one, which missed. Its 16 rates of abstraction are off threefold on average, which passed. Its 12 other rates are off twentyfold, and their changes between like cases by 106%, which missed. The worst are its only two of transition metals: Ti(NMe2)4 with NH3 is ten million times too slow, for no known reason, and Fe(CO)4 with H2, which changes spin, 20,000 times too fast. Its 20 activation energies are off by 7 kJ/mol (42%), which missed. In that order CCSD(T), which lacks that Ti case, is off by 6%, 16%, elevenfold, eightfold and 21%. Four more cases have no calculated rate. Nearly all the rates are of silanes and germanes, and none is of Mo, W, Ru, Rh or Ir, nor of an exchange between centres, a silylation, an addition to an oxo or a transfer of O.", "In 47 random cases with a rate, most of them small, a separate search from other random starts gave one over ten times higher in 1 (2%), by 300,000 times, and over ten times lower in 2.", "DFT refines only the potential's lowest saddle for a stage, unless that fails. "], "molecules": {"Ir(Me-amd)(CO)2": {"spin": "singlet", "reacting_bonds": ["Ir–N 2.08 Å, order 0.51; summed over that group's 2 donor atoms, 1.02"], "charges_e": ["Ir +0.06"], "dipole_D": 4.9, "symmetry_number": 1}, "Si2H6": {"spin": "singlet", "reacting_bonds": ["Si–Si 2.33 Å, order 0.95"], "charges_e": ["Si +0.20"], "dipole_D": 0.0, "symmetry_number": 6}, "Ir(SiH3)(CO)2": {"spin": "singlet", "reacting_bonds": ["Ir–Si 2.30 Å, order 1.12"], "charges_e": ["Ir -0.03"], "dipole_D": 1.93, "symmetry_number": 1}, "SiH3N(C(CH3)(NCH3))(CH3)": {"spin": "singlet", "reacting_bonds": ["Si–N 1.76 Å, order 0.94; summed over that group's 2 donor atoms, 1.14"], "charges_e": ["Si +0.32"], "dipole_D": 3.19, "symmetry_number": 1}}, "reaction_enthalpy_at_298_K_kJ_mol": {"ωB97M-V": 59.9, "PW6B95-D3(BJ)": 59.5, "PBE0-D3(BJ)": 72.1, "r²SCAN-D4": 70.9, "range": "12.6 kJ/mol, 19% of their mean size", "signs": "agree"}, "of_which_zero_point_kJ_mol": 3.9, "reaction_entropy_at_298_K_J_mol_K": 20.8, "ωB97M-V_reaction_free_energy_at_1_bar_kJ_mol": {"100 °C": 51.9, "200 °C": 49.3, "300 °C": 46.8, "400 °C": 44.2}, "paths": [{"whole_spin": "singlet", "tries": 192, "path": "The lowest found. A lower one may exist.", "stages": [{"saddle_between": "the reactants' complex and an intermediate that of the reacting bonds has only the old Ir–N and the new Ir–Si, by descents in DFT", "imaginary_mode_cm-1": "207i", "enthalpy_over_the_free_reactants_at_298_K_kJ_mol": {"ωB97M-V": 37.9, "PW6B95-D3(BJ)": 36.5, "PBE0-D3(BJ)": 32.6, "r²SCAN-D4": 34.6, "range": "5.3 kJ/mol, 15% of their mean size", "signs": "agree"}, "of_which_zero_point_kJ_mol": 6.5, "entropy_at_298_K_J_mol_K": -181.6, "parting": ["Ir–N 2.09 Å, order 0.50; summed over that group's 2 donor atoms, 0.96", "Si–Si 2.41 Å, order 0.90"], "forming": ["Ir–Si 2.62 Å, order 0.30", "Si–N 2.88 Å, order 0.02"], "charge_on_the_first_reactants_atoms_e": 0.15, "structure_Å": "Ir 0.00 0.00 0.00; C -1.23 3.02 0.50; H -2.21 3.48 0.30; H -0.53 3.40 -0.27; H -0.87 3.37 1.48; N -1.29 1.58 0.42; C -2.27 0.83 0.90; C -3.53 1.36 1.50; H -4.07 1.98 0.77; H -3.30 2.00 2.37; H -4.20 0.55 1.82; N -1.95 -0.45 0.75; C -2.72 -1.56 1.25; H -2.78 -1.57 2.35; H -2.23 -2.50 0.94; H -3.74 -1.58 0.83; C 1.64 0.87 0.16; O 2.62 1.45 0.29; C 0.87 -1.66 -0.10; O 1.37 -2.69 -0.13; Si -0.10 0.75 -2.51; H -0.97 1.08 -3.69; H 0.19 2.11 -1.98; H 1.13 0.16 -3.10; Si -1.73 -0.97 -2.07; H -1.64 -2.22 -1.27; H -1.65 -1.46 -3.48; H -3.05 -0.33 -1.88"}, {"saddle_between": "an intermediate that of the reacting bonds has only the old Ir–N and the new Ir–Si and the products' complex, by descents in DFT", "imaginary_mode_cm-1": "145i", "enthalpy_over_the_free_reactants_at_298_K_kJ_mol": {"ωB97M-V": 0.7, "PW6B95-D3(BJ)": 10.7, "PBE0-D3(BJ)": 8.9, "r²SCAN-D4": 4.3, "range": "10.0 kJ/mol, of values near zero", "signs": "too near zero to tell"}, "of_which_zero_point_kJ_mol": 7.2, "entropy_at_298_K_J_mol_K": -188.4, "parting": ["Ir–N 2.12 Å, order 0.46; summed over that group's 2 donor atoms, 0.53", "Si–Si 3.54 Å, order 0.03"], "forming": ["Ir–Si 2.43 Å, order 0.80", "Si–N 2.70 Å, order 0.16"], "other_bonds_between_the_two": ["Ir–Si 2.34 Å, order 0.92", "C–Si 2.89 Å, order 0.13"], "charge_on_the_first_reactants_atoms_e": 0.14, "structure_Å": "Ir 0.00 0.00 0.00; C -1.40 -2.04 3.05; H -1.01 -2.14 4.08; H -1.69 -3.05 2.69; H -2.32 -1.44 3.11; N -0.46 -1.38 2.17; C 0.69 -1.95 1.88; C 1.19 -3.18 2.59; H 0.57 -4.04 2.28; H 1.10 -3.07 3.68; H 2.24 -3.41 2.34; N 1.35 -1.38 0.87; C 2.70 -1.72 0.48; H 3.07 -0.95 -0.21; H 3.39 -1.76 1.34; H 2.75 -2.68 -0.06; C -0.94 0.85 -1.34; O -1.49 1.37 -2.20; C 1.27 1.45 0.44; O 2.01 2.29 0.65; Si -1.53 1.00 1.46; H -2.00 2.29 0.88; H -0.87 1.34 2.74; H -2.74 0.18 1.67; Si -1.40 -1.90 -0.58; H -2.75 -1.83 0.05; H -0.76 -3.18 -0.15; H -1.65 -2.04 -2.05"}], "lowest_complexes_found": [{"what": "an intermediate that of the reacting bonds has only the old Ir–N and the new Ir–Si", "enthalpy_over_the_free_reactants_at_298_K_kJ_mol": {"ωB97M-V": -112.7, "PW6B95-D3(BJ)": -91.0, "PBE0-D3(BJ)": -98.6, "r²SCAN-D4": -92.4, "range": "21.7 kJ/mol, 22% of their mean size", "signs": "agree"}, "entropy_at_298_K_J_mol_K": -167.7, "parting": ["Ir–N 2.10 Å, order 0.48; summed over that group's 2 donor atoms, 0.84", "Si–Si 3.15 Å, order 0.13"], "forming": ["Ir–Si 2.37 Å, order 0.87", "Si–N 2.95 Å, order 0.03"], "other_bonds_between_the_two": ["Ir–Si 2.39 Å, order 0.79"], "charge_on_the_first_reactants_atoms_e": 0.22}]}], "rates": {"°C": [100, 200, 300, 400], "log10_rate_constant_cm3_per_molecule_and_s": {"ωB97M-V": [-21.2, -20.0, -19.1, -18.5], "PW6B95-D3(BJ)": [-21.0, -19.8, -19.0, -18.4], "PBE0-D3(BJ)": [-20.5, -19.4, -18.6, -18.1], "r²SCAN-D4": [-20.8, -19.6, -18.8, -18.2], "range": [0.7, 0.6, 0.5, 0.4]}, "ωB97M-V_log10_chance_per_collision": [-11.7, -10.5, -9.7, -9.1], "ωB97M-V_limited_at_300_°C_by": "a saddle", "ωB97M-V_tunnelling_factor_at_the_highest_saddle": [1.0, 1.0, 1.0, 1.0]}, "run_times": ["search over shapes, conformers and spins, with the learned potential OrbMol-v2, 4 runs (8 to 20 atoms): 16 to 140 s each on 4 vCPUs (AMD EPYC, Intel Xeon).", "ωB97X-D3(BJ) relaxations and vibrations, and single points in four functionals, in PySCF (20 atoms): 1,633 s on 16 vCPUs (AMD EPYC).", "ωB97X-D3(BJ) relaxations and vibrations, and single points in four functionals, in PySCF (8 atoms): 60 s on 4 vCPUs (AMD EPYC).", "ωB97X-D3(BJ) relaxations and vibrations, and single points in four functionals, in PySCF, 2 runs (9 to 19 atoms): 588 to 778 s each on 8 vCPUs (AMD EPYC).", "search for a reaction's path, with the learned potential OrbMol-v2, 2 runs (28 atoms): 1,201 to 1,211 s each on 16 vCPUs (AMD EPYC, Intel Xeon).", "ωB97X-D3(BJ) saddle search and vibrations, and single points in four functionals, in PySCF, 2 runs (28 atoms): 9,659 to 14,892 s each on 16 vCPUs (AMD EPYC).", "ωB97X-D3(BJ) relaxation of a complex, its vibrations, and single points in four functionals, in PySCF (28 atoms): 5,119 s on 16 vCPUs (AMD EPYC)."]}